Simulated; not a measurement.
{"formula": "SrBO2(OH)", "space_group": "P2_1/c", "property": "Bader charges", "method": {"name": "r²SCAN, with Bader's analysis of the density", "program": "our DFT code", "known_error": "In our tests on over 100 crystals, our DFT code's and VASP's mean charges of an element differed by 0.01 e in the median, and by about 0.3 e at most, in perchlorates, where our DFT code's match a calculation with all the electrons."}, "notes": ["Sites are numbered by element in the order of the structure's list, and are given only where an element's atoms differ by 0.05 e or more.", "A Bader charge is not an oxidation state: in a salt it's usually smaller, and in an alloy it also counts how the atoms share the space.", "Our own script averages the atoms' charges, and gives any maximum of the density on a bond between two like atoms of a non-metal or metalloid to those atoms.", "The remaining notes are on the crystal's structure and ground state.", "The gap in r²SCAN is typically 20 to 30% too narrow, by our tests."], "structure": {"cell": {"a": 3.905, "b": 9.877, "c": 8.044, "beta": 112.55}, "sites": [["Sr", "4e", 0.0755, 0.0139, 0.2747], ["H", "4e", 0.1775, 0.7334, 0.6147], ["B", "4e", 0.3107, 0.2467, 0.1004], ["O", "4e", 0.0159, 0.1707, 0.9715], ["O", "4e", 0.3149, 0.1166, 0.5874], ["O", "4e", 0.4469, 0.6708, 0.2652]], "relaxed_in": "r²SCAN", "starting_structure": "a guess, made by putting other elements into another crystal's structure, and relaxing or resizing it with learned potentials"}, "values": {"mean_charges_e": {"Sr": 1.67, "H": 0.64, "B": 2.4, "O": -1.57}, "charges_of_unlike_sites_e": {"O1": -1.51, "O2": -1.61, "O3": -1.59}, "mean_basin_volumes_Å3": {"Sr": 17.3, "H": 1.4, "B": 1.7, "O": 17.0}}, "ground_state": {"method": "r²SCAN", "program": "our DFT code", "energy_above_hull_meV_per_atom": 0, "magnetic_order": "none"}, "run_times": {"this_property": ["Our DFT code, r²SCAN single point with Bader charges (24 atoms, 144 k-points): 14 s on 16 vCPUs (Intel Xeon)."]}}